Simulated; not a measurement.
{"formula": "RaSrLaBiO6", "space_group": "P-1", "property": "orbital make-up of the electronic states", "method": {"name": "r²SCAN, with Löwdin's projections of the states", "program": "our DFT code", "known_error": "In our tests on 61 crystals, our DFT code and VASP agreed within 0.05 eV on a centre and 1 point on a share nine times in ten, but another choice of orbitals often changes a share by 10 to 60% of itself, and typically moves a centre by 0.1 eV, or by 0.3 for an early metal's d and 0.7 for a metal's p."}, "notes": ["Our DFT code projects the states on free atoms' orbitals, made orthogonal by Löwdin's method, and our own script averages over energy, so counts and shares are approximate.", "A shell's centre is the mean energy of the middle 80% of its filled states, over all its element's atoms, and its marks are the means around their 10% and 90% points. Its count includes its share of the bonds, so a formally empty shell has one too.", "What a shell has below the lowest energy that is counted, as in the 2s bands of N, O and F, is left out, so its count can be short.", "Energies are from the valence-band top, and states are counted down to −12 eV, or −17 for Bi 6s. A shell may have gaps between its marks, so its centre is a mean and needn't be a level. Weight in a distant band can pull a mark far out, and the centre too.", "The shares of the highest filled and the lowest empty state are means over any states that are degenerate with them. Those within 0.3 eV can differ, since a flatter band nearby can outweigh that state.", "The rest of the states lies in shells that aren't named, such as most elements' outer s, or in no orbital, as between the atoms. Most metals' empty p shells aren't projected on, so their neighbours' counts and shares take in part of that weight.", "The empty d shells of Ra and Sr are projected on for the shares, and not for the counts.", "The d shells of Ra, Sr and La are wide enough to take in part of the neighbours' states, so their weight in the filled states can be too high.", "The f shell of La is empty in the free atom, so its count is mixed in from other states, and its weight in the filled states depends much on the projection.", "These states are calculated without spin–orbit coupling, which would split Bi 6p.", "The remaining notes are on the crystal's structure and ground state.", "Nearly all the compounds of Ra from which the hull is built are copies of like elements' compounds, so a missing competing phase is likelier than usual.", "The gap in r²SCAN is typically 20 to 30% too narrow, by our tests."], "values": {"filled_shells": {"La 5d": {"electrons_per_atom": 1.3, "centre_eV": -1.94, "lower_mark_eV": -5.1, "upper_mark_eV": -0.8}, "La 4f": {"electrons_per_atom": 0.3, "centre_eV": -0.96, "lower_mark_eV": -3.1, "upper_mark_eV": -0.3}, "Bi 6s": {"electrons_per_atom": 1.0, "centre_eV": -7.87, "lower_mark_eV": -10.1, "upper_mark_eV": -7.6}, "Bi 6p": {"electrons_per_atom": 1.1, "centre_eV": -3.25, "lower_mark_eV": -3.6, "upper_mark_eV": -2.6}, "O 2p": {"electrons_per_atom": 5.0, "centre_eV": -1.22, "lower_mark_eV": -3.3, "upper_mark_eV": -0.3}}, "shares_within_0.3_eV_of_the_valence_band_top_percent": {"O 2p": 92, "La 4f": 1, "Ra 6d": 1, "Sr 4d": 1, "the rest": 4}, "shares_within_0.3_eV_of_the_conduction_band_bottom_percent": {"O 2p": 44, "Bi 6s": 31, "La 5d": 14, "La 4f": 1, "Sr 4d": 1, "Ra 6d": 1, "the rest": 8}, "shares_of_the_highest_filled_state_percent": {"O 2p": 91, "Ra 6d": 1, "La 4f": 1, "Sr 4d": 1, "the rest": 7}, "shares_of_the_lowest_empty_state_percent": {"O 2p": 41, "Bi 6s": 32, "La 5d": 18, "Ra 6d": 1, "Sr 4d": 1, "the rest": 7}}, "structure": {"cell": {"a": 6.182, "b": 6.211, "c": 8.768, "alpha": 89.62, "beta": 89.52, "gamma": 89.86}, "sites": [["Ra", "2i", 0.0054, 0.5219, 0.2503], ["Sr", "2i", 0.4932, 0.0326, 0.2475], ["La", "1a", 0, 0, 0], ["La", "1h", 0.5, 0.5, 0.5], ["Bi", "1b", 0, 0, 0.5], ["Bi", "1e", 0.5, 0.5, 0], ["O", "2i", 0.0917, -0.0076, 0.7338], ["O", "2i", 0.2051, 0.266, 0.4671], ["O", "2i", 0.2285, 0.2987, 0.0244], ["O", "2i", 0.2697, 0.8013, 0.4453], ["O", "2i", 0.3115, 0.7791, 0.0498], ["O", "2i", 0.4421, 0.552, 0.7654]], "relaxed_in": "r²SCAN", "starting_structure": "a guess, made by putting other elements into another crystal's structure, with its cell estimated from like compounds, by learned potentials and a fit to DFT's volumes"}, "ground_state": {"method": "r²SCAN", "program": "our DFT code", "energy_above_hull_meV_per_atom": 25, "magnetic_order": "none"}, "run_times": {"this_property": ["Our DFT code, r²SCAN single point with density of states, 2 runs (20 atoms, 48 k-points, 567-point k-mesh for the density of states): 2.6 to 3.2 min each on 16 vCPUs (Intel Xeon).", "Of these, the runs added for the analysis of the shells (methods run: r²SCAN) used 42 vCPU-minutes.", "Of these, the runs added for the analysis of the band edges (methods run: r²SCAN) used 51 vCPU-minutes.", "A calculation may also rest on runs that weren't added for it."]}}